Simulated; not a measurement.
{"formula": "AgCuCr4Se8", "space_group": "F-43m", "property": "magnetic ground state among collinear orders", "method": {"name": "r²SCAN", "program": "dft", "known_error": "On metals of V to Ni other than oxides and halides in our tests, it told rightly whether a magnet has a net moment or is an antiferromagnet in 82 of 96, made strong magnets' net moments 14% too large on average, and gave moments to 13 of 22 that have no magnetic order. Its competing phases and elements may have used one too. Put on one zero, their energies agreed within 0.13 meV per atom in nine of ten, but about one magnetic run in fifty ended in another state."}, "notes": ["The moments are spins alone, and a site's is that within a sphere whose radius is about 0.4 of its atom's shortest bond.", "A label such as Se1 counts that element's sites, in the structure's order.", "The polarisation is averaged over about 0.1 eV.", "Moments that are too large can reverse the polarisation's sign, as they do in iron.", "In our tests r²SCAN made most magnetic metals' net moments too large, a few by over half. A weak moment can be several times too large, and even a large one may not be real.", "Without a U, r²SCAN can turn an insulating sulfide or selenide with moments into a metal, as r²SCAN did GaV₄S₈ in our tests, though most such metals had no gap in HSE06 either."], "caution": "Some of these results are doubtful; see the notes after them.", "values": {"magnetic_order": "ferromagnetic", "kind_of_order_is_decided_in_this_method": true, "net_moment_μB_per_formula_unit": 10.67, "magnetisation_T": 0.43, "site_moments_μB": {"Ag": -0.08, "Cu": -0.16, "Cr": 2.88, "Se1": -0.15, "Se2": -0.18}, "spin_polarisation_at_fermi_level_percent": 49, "list_of_orders": [{"order": "parallel spins", "energy_meV_per_magnetic_atom": 0}, {"order": "spins opposed in half of the Cr–Cr pairs at 3.70 Å, none at 3.75 Å and half at 6.45 Å", "energy_meV_per_magnetic_atom": 35}, {"order": "spins opposed in 2/3 of the Cr–Cr pairs at 3.70 Å, none at 3.75 Å and 2/3 at 6.45 Å", "energy_meV_per_magnetic_atom": 41}, {"order": "spins opposed in none of the Cr–Cr pairs at 3.70 Å, 2/3 at 3.75 Å and 2/3 at 6.45 Å", "energy_meV_per_magnetic_atom": 63}]}, "structure": {"cell": {"a": 10.527}, "sites": [["Ag", "4a", 0, 0, 0], ["Cu", "4c", 0.25, 0.25, 0.25], ["Cr", "16e", 0.6241, 0.6241, 0.6241], ["Se", "16e", 0.3824, 0.3824, 0.3824], ["Se", "16e", 0.8618, 0.8618, 0.8618]], "relaxed_in": "r²SCAN", "starting_structure": "a guess, made by putting other elements into another crystal's structure, and relaxing or resizing it with learned potentials"}, "ground_state": {"method": "r²SCAN", "program": "dft", "energy_above_hull_meV_per_atom": 8}, "notes_on_the_results": {"notes": ["By their coarse meshes of k-points, the list's energies can be several meV off.", "This is the lowest state found from seven collinear starts. The list's distances and energies, per Cr, are from rougher runs with fewer k-points, on the structure relaxed from parallel spins. With the two compared states relaxed and with the full k-points, the best other state lies 27 meV per Cr higher. The list leaves out further states, from +81 up.", "The ground state's Fermi level lies about 0.6 eV below a gap of about 0.5 eV, with 2 holes between them for every 14 atoms."]}}